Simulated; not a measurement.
{"reaction": "Rh(C2H4)Cp + HCl → RhH(C2H4)CpCl", "what": "Oxidative addition in the gas: the metal inserts into the Cl–H bond of HCl.", "abbreviations": {"Cp": "cyclopentadienyl, C5H5"}, "about": "One reaction of two uncharged molecules in the gas. The first is a precursor for atomic layer or chemical vapour deposition, a fragment of one or the product of its earlier exchanges, and the other a co-reactant, etchant, by-product or radical that it may meet. Such reactions run where doses overlap, and are only analogues of those on a surface. The reaction was listed by rule, so the same pair may react faster in another way, and its molecules may never have been made. Each is taken as a monomer, though some, such as BH3 and many of Al's, dimerise. Formulas show which atoms are joined, and no multiple bonds.", "method": {"program": "PySCF 2.15.1, in Gaussian basis sets with density fitting. Elements beyond Kr have scalar-relativistic core potentials, and lighter ones no relativity.", "search": "The learned potential OrbMol-v2 searched each molecule's shapes, conformers and spins. It sought the path from random guesses with the bonds half made, and by drawing the free molecules together, and followed each saddle down on both sides. Isomers of one complex are taken to interconvert freely.", "structures": "The lowest few forms of each molecule and the lowest path's saddles were relaxed in ωB97X-D3(BJ), in def2-TZVP with def2-SVP on C and H. So were that path's intermediates, and the reactants' complex and the deepest one where the potential binds them by over 34 kJ/mol, in one whole spin. That functional also gave the harmonic vibrations (by finite differences), the dipoles, the Mayer bond orders and the Hirshfeld charges, whose free atoms are spherical, spin-restricted Hartree–Fock ones.", "energies": "Single points on those structures in def2-TZVPD, with no counterpoise correction. ωB97M-V is the main method, and each molecule has the spin that is lowest in it. Open shells are unrestricted, and so is a singlet saddle, pair's complex or molecule with a partly filled d shell, where ωB97X-D3(BJ) finds that lower. Those states were tested for stability only in that functional, from which the others start. The d⁰ molecules of Cr, Ru and Os were tested too, unless a doubt says otherwise, but are taken as open shells only where all four functionals prefer that by 8 kJ/mol or more, since exact exchange favours it. Other singlet molecules are restricted and untested. r²SCAN has no exact exchange, and usually puts barriers too low. Spin–orbit coupling is left out, but for the levels of free O, OH and halogen atoms, which are from separate first-order PBE0 runs in our DFT code.", "CCSD(T)": "On restricted Hartree–Fock orbitals with a frozen core, in def2-TZVPP, plus MP2's change on going to def2-QZVPP. It isn't extrapolated to a complete basis. Transition metals' outer s and p shells, and the d shells of Ga to Br and In to I, are correlated in these valence bases with no counterpoise correction, which overbinds their saddles and complexes (by up to 26 kJ/mol, or 39%, in a few tests in MP2).", "thermal_terms": "Ideal gases at 1 bar, of rigid rotors with unscaled harmonic vibrations, each in one conformer. The entropy of modes under about 100 cm⁻¹ is damped by Grimme's formula. All the methods share these terms.", "rates": "Transition-state theory from the free reactants over each saddle, with Eckart's tunnelling. That is in series with their meeting, as hard spheres 5 Å across, and with the products' parting, by detailed balance with such a meeting (or for a single product, with its falling apart at kT/h). They're forward rates, in the limit of high pressure, with any complex in a steady state. An error of 10 kJ/mol changes one eightfold at 300 °C. The shared entropies' error can be tenfold too, and isn't in the spread."}, "known_errors": ["Against measurements on small molecules, ωB97M-V missed three of our five marks. Its reaction enthalpies are off by 7 kJ/mol on average (8%) in 27 cases with no transition metal, which passed, and by 20 (24%) in 14 with one, which missed. Its 16 rates of abstraction are off threefold on average, which passed. Its 12 other rates are off twentyfold, and their changes between like cases by 106%, which missed. The worst are its only two of transition metals: Ti(NMe2)4 with NH3 is ten million times too slow, for no known reason, and Fe(CO)4 with H2, which changes spin, 20,000 times too fast. Its 20 activation energies are off by 7 kJ/mol (42%), which missed. In that order CCSD(T), which lacks that Ti case, is off by 6%, 16%, elevenfold, eightfold and 21%. Four more cases have no calculated rate. Nearly all the rates are of silanes and germanes, and none is of Mo, W, Ru, Rh or Ir, nor of an exchange between centres, a silylation, an addition to an oxo or a transfer of O.", "In 47 random cases with a rate, most of them small, a separate search from other random starts gave one over ten times higher in 1 (2%), by 300,000 times, and over ten times lower in 2.", "DFT refines only the potential's lowest saddle for a stage, unless that fails. "], "molecules": {"Rh(C2H4)Cp": {"spin": "singlet", "other_spins_over_it_kJ_mol": {"triplet": {"ωB97M-V": 27.5, "PW6B95-D3(BJ)": 28.3, "PBE0-D3(BJ)": 26.4, "r²SCAN-D4": 26.0}}, "charges_e": ["Rh +0.31"], "dipole_D": 0.88, "symmetry_number": 1}, "HCl": {"spin": "singlet", "reacting_bonds": ["Cl–H 1.28 Å, order 0.99"], "charges_e": ["Cl -0.13"], "dipole_D": 1.26, "symmetry_number": 1}, "RhH(C2H4)CpCl": {"spin": "singlet", "reacting_bonds": ["Rh–Cl 2.33 Å, order 0.82", "Rh–H 1.53 Å, order 0.82"], "charges_e": ["Rh +0.37"], "dipole_D": 5.51, "symmetry_number": 1}}, "the_parted_bond_in_the_product": "Cl–H 2.58 Å, order 0.00", "reaction_enthalpy_at_298_K_kJ_mol": {"ωB97M-V": -128.8, "PW6B95-D3(BJ)": -124.7, "PBE0-D3(BJ)": -132.0, "r²SCAN-D4": -151.8, "CCSD(T)": -134.1, "range": "27.1 kJ/mol, 20% of their mean size", "signs": "agree"}, "of_which_zero_point_kJ_mol": 13.3, "reaction_entropy_at_298_K_J_mol_K": -144.9, "ωB97M-V_reaction_free_energy_at_1_bar_kJ_mol": {"100 °C": -74.5, "200 °C": -59.7, "300 °C": -45.0, "400 °C": -30.3}, "paths": [{"whole_spin": "singlet", "tries": 88, "path": "The lowest found. A lower one may exist.", "stages": [{"no_barrier": "On the potential the free reactants can fall together into the product with no barrier. ωB97X-D3(BJ) single points at 22 places on that approach, from +9 to -140 kJ/mol over those molecules in their lowest spins, show none over 4 kJ/mol, though one between two of them wouldn't show, and that functional and basis tend to bind more than ωB97M-V does."}], "lowest_complexes_found": [{"what": "the reactants' complex", "enthalpy_over_the_free_reactants_at_298_K_kJ_mol": {"ωB97M-V": -48.3, "PW6B95-D3(BJ)": -43.8, "PBE0-D3(BJ)": -48.3, "r²SCAN-D4": -52.7, "range": "8.9 kJ/mol, 18% of their mean size", "signs": "agree"}, "entropy_at_298_K_J_mol_K": -130.1, "parting": ["Cl–H 1.29 Å, order 0.94"], "forming": ["Rh–Cl 2.43 Å, order 0.39", "Rh–H 3.01 Å, order 0.00"], "charge_on_the_first_reactants_atoms_e": -0.17}]}], "rates": {"no_saddle": "The methods enter only by the reaction's free energy, so their agreement says nothing of the rate's error.", "°C": [100, 200, 300, 400], "log10_rate_constant_cm3_per_molecule_and_s": {"hard spheres": [-9.4, -9.3, -9.3, -9.3]}, "ωB97M-V_log10_chance_per_collision": [0.0, 0.0, 0.0, 0.0], "ωB97M-V_limited_at_300_°C_by": "the reactants' meeting, so this is only a ceiling, and the need to line up can make the real rate far lower"}, "doubts": ["A single product has to lose its energy in collisions, so at a reactor's low pressure the rate can be far lower, or the product may fall apart in another way."], "run_times": ["search over shapes, conformers and spins, with the learned potential OrbMol-v2, 3 runs (2 to 19 atoms): 10 to 103 s each on 4 vCPUs (AMD EPYC, Intel Xeon).", "ωB97X-D3(BJ) relaxations and vibrations, and single points in four functionals, in PySCF, 2 runs (17 to 19 atoms): 1,362 to 2,237 s each on 8 vCPUs (AMD EPYC).", "ωB97X-D3(BJ) relaxations and vibrations, and single points in four functionals, in PySCF (2 atoms): 8 s on 4 vCPUs (AMD EPYC).", "search for a reaction's path, with the learned potential OrbMol-v2 (19 atoms): 522 s on 16 vCPUs (AMD EPYC).", "ωB97X-D3(BJ) single points along a path, in PySCF (19 atoms): 607 s on 8 vCPUs (AMD EPYC).", "ωB97X-D3(BJ) relaxation of a complex, its vibrations, and single points in four functionals, in PySCF (19 atoms): 2,297 s on 8 vCPUs (AMD EPYC).", "CCSD(T) in a triple-zeta basis, and MP2 in that and a quadruple-zeta one, in PySCF, 2 runs (17 to 19 atoms): 5,157 to 5,387 s each on 32 vCPUs (AMD EPYC).", "CCSD(T) in a triple-zeta basis, and MP2 in that and a quadruple-zeta one, in PySCF (2 atoms): 4 s on 4 vCPUs (AMD EPYC)."]}